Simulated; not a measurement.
{"reaction": "Mo(cyclo[CH2CHCHCHCHCHCH])(CO)2 + SiH3NHSiH3 → MoH(cyclo[CH2CHCHCHCHCHCH])(N(SiH3)2)(CO)2", "site": "SiH3NHSiH3 stands for an imide bridge. The surface is silicon nitride.", "fragment": "Mo(cyclo[CH2CHCHCHCHCHCH])(CO)2 is a fragment of the precursor Mo(cyclo[CH2CHCHCHCHCHCH])(CO)3, and the cost of making it is left out.", "what": "Oxidative addition. It breaks H–N, and makes Mo–H and Mo–N.", "about": "In area-selective deposition, unwanted growth often starts at a few sites or flaws of the surface that should stay bare. This is one first reaction at such a site, of a precursor, a fragment of one, an inhibitor, a co-reactant or a by-product. The second reactant is a small molecule that stands for one site of a surface, and its other groups only cap the bonds that would go on into the solid. It's free in the gas, so it lacks the solid's stiffness, crowding and neighbouring sites, and a cap that bends round and binds can set a value or a trend. Each molecule is taken as a monomer, though some dimerise, as many of Al's do. The entropies and rates are those of two free molecules, so they don't give a chance of sticking to a surface. The reaction was listed by rule, so the same pair may react faster in another way, and its molecules may never have been made. A complex may be held by a cap, and needn't be the lowest. Formulas show which atoms were joined at the start, and no multiple bonds.", "method": {"program": "PySCF 2.15.1, in Gaussian basis sets with density fitting. Elements beyond Kr have scalar-relativistic core potentials, and lighter ones no relativity.", "search": "The learned potential OrbMol-v2 searched each molecule's shapes, conformers and spins. It sought the path from random guesses with the bonds half made, and by drawing the free molecules together, and followed each saddle down on both sides. Isomers of one complex are taken to interconvert freely.", "structures": "The lowest few forms of each molecule and the lowest path's saddles were relaxed in ωB97X-D3(BJ), in def2-TZVP with def2-SVP on C and H. So were that path's intermediates, and the reactants' complex and the deepest one where the potential binds them by over 34 kJ/mol, in one whole spin. That functional also gave the harmonic vibrations (by finite differences), the dipoles, the Mayer bond orders and the Hirshfeld charges, whose free atoms are spherical, spin-restricted Hartree–Fock ones.", "energies": "Single points on those structures in def2-TZVPD, with no counterpoise correction. ωB97M-V is the main method, and each molecule has the spin that is lowest in it. Open shells are unrestricted, and so is a singlet saddle, pair's complex or molecule with a partly filled d shell, where ωB97X-D3(BJ) finds that lower. Those states were tested for stability only in that functional, from which the others start. The d⁰ molecules of Cr, Ru and Os were tested too, unless a doubt says otherwise, but are taken as open shells only where all four functionals prefer that by 8 kJ/mol or more, since exact exchange favours it. Other singlet molecules are restricted and untested. r²SCAN has no exact exchange, and usually puts barriers too low. Spin–orbit coupling is left out, but for the levels of free O, OH and halogen atoms, which are from separate first-order PBE0 runs in our DFT code.", "thermal_terms": "Ideal gases at 1 bar, of rigid rotors with unscaled harmonic vibrations, each in one conformer. The entropy of modes under about 100 cm⁻¹ is damped by Grimme's formula. All the methods share these terms.", "rates": "Transition-state theory from the free reactants over each saddle, with Eckart's tunnelling. That is in series with their meeting, as hard spheres 5 Å across, and with the products' parting, by detailed balance with such a meeting (or for a single product, with its falling apart at kT/h). They're forward rates, in the limit of high pressure, with any complex in a steady state. An error of 10 kJ/mol changes one eightfold at 300 °C. The shared entropies' error can be tenfold too, and isn't in the spread."}, "known_errors": ["Against measurements on small molecules, ωB97M-V missed three of our five marks. Its reaction enthalpies are off by 7 kJ/mol on average (8%) in 27 cases with no transition metal, which passed, and by 20 (24%) in 14 with one, which missed. Its 16 rates of abstraction are off threefold on average, which passed. Its 12 other rates are off twentyfold, and their changes between like cases by 106%, which missed. The worst are its only two of transition metals: Ti(NMe2)4 with NH3 is ten million times too slow, for no known reason, and Fe(CO)4 with H2, which changes spin, 20,000 times too fast. Its 20 activation energies are off by 7 kJ/mol (42%), which missed. In that order CCSD(T), which lacks that Ti case, is off by 6%, 16%, elevenfold, eightfold and 21%. Four more cases have no calculated rate. Nearly all the rates are of silanes and germanes, and none is of Mo, W, Ru, Rh or Ir, nor of an exchange between centres, a silylation, an addition to an oxo or a transfer of O.", "In 47 random cases with a rate, most of them small, a separate search from other random starts gave one over ten times higher in 1 (2%), by 300,000 times, and over ten times lower in 2.", "DFT refines only the potential's lowest saddle for a stage, unless that fails. ", "No site's model was checked against a measurement on a surface. So a small difference between two sites may be chance."], "molecules": {"Mo(cyclo[CH2CHCHCHCHCHCH])(CO)2": {"spin": "singlet", "charges_e": ["Mo +0.37"], "dipole_D": 3.88, "symmetry_number": 1}, "SiH3NHSiH3": {"spin": "singlet", "reacting_bonds": ["H–N 1.01 Å, order 0.91"], "dipole_D": 0.92, "symmetry_number": 2}, "MoH(cyclo[CH2CHCHCHCHCHCH])(N(SiH3)2)(CO)2": {"spin": "singlet", "reacting_bonds": ["Mo–H 1.69 Å, order 0.80", "Mo–N 2.17 Å, order 0.69"], "charges_e": ["Mo +0.42"], "dipole_D": 5.58, "symmetry_number": 1}}, "the_parted_bond_in_the_product": "H–N 3.59 Å, order 0.00", "reaction_enthalpy_at_298_K_kJ_mol": {"ωB97M-V": -58.1, "PW6B95-D3(BJ)": -50.3, "PBE0-D3(BJ)": -45.4, "r²SCAN-D4": -49.0, "range": "12.7 kJ/mol, 25% of their mean size", "signs": "agree"}, "of_which_zero_point_kJ_mol": 0.7, "reaction_entropy_at_298_K_J_mol_K": -197.0, "ωB97M-V_reaction_free_energy_at_1_bar_kJ_mol": {"100 °C": 15.3, "200 °C": 34.6, "300 °C": 53.6, "400 °C": 72.4}, "paths": [{"whole_spin": "singlet", "tries": 264, "path": "The lowest found. A lower one may exist.", "stages": [{"saddle_between": "the reactants' complex and the product, by descents on the potential, whose saddle is like this one", "imaginary_mode_cm-1": "913i", "enthalpy_over_the_free_reactants_at_298_K_kJ_mol": {"ωB97M-V": -3.9, "PW6B95-D3(BJ)": -3.8, "PBE0-D3(BJ)": -12.9, "r²SCAN-D4": -18.6, "range": "14.8 kJ/mol, 151% of their mean size", "signs": "agree"}, "of_which_zero_point_kJ_mol": -4.9, "entropy_at_298_K_J_mol_K": -198.3, "parting": ["H–N 1.59 Å, order 0.14"], "forming": ["Mo–H 1.67 Å, order 0.63", "Mo–N 2.23 Å, order 0.44"], "charge_on_the_first_reactants_atoms_e": 0.32, "structure_Å": "Mo 0.00 0.00 0.00; C -0.25 -0.41 2.26; H -0.48 0.32 3.04; C -1.36 -0.99 1.63; H -2.34 -0.67 1.97; C -1.35 -1.88 0.48; H -2.32 -1.94 -0.03; C -0.28 -2.46 -0.15; H -0.49 -2.96 -1.10; C 1.09 -2.65 0.47; H 1.04 -3.33 1.34; H 1.75 -3.12 -0.27; C 1.66 -1.29 0.85; H 2.71 -1.12 0.63; C 1.13 -0.50 1.89; H 1.79 0.23 2.36; C 0.52 1.85 0.40; O 0.81 2.94 0.63; C 1.32 -0.14 -1.49; O 2.16 -0.28 -2.26; Si -1.88 -0.32 -2.78; H -3.06 0.17 -3.55; H -0.64 -0.10 -3.58; H -2.03 -1.81 -2.65; N -1.77 0.47 -1.27; H -0.39 1.24 -1.05; Si -3.05 1.28 -0.49; H -3.80 0.41 0.47; H -2.53 2.43 0.30; H -4.05 1.78 -1.48"}], "lowest_complexes_found": [{"what": "the reactants' complex", "enthalpy_over_the_free_reactants_at_298_K_kJ_mol": {"ωB97M-V": -110.5, "PW6B95-D3(BJ)": -109.7, "PBE0-D3(BJ)": -114.2, "r²SCAN-D4": -106.4, "range": "7.8 kJ/mol, 7% of their mean size", "signs": "agree"}, "entropy_at_298_K_J_mol_K": -200.1, "parting": ["H–N 1.01 Å, order 0.91"], "forming": ["Mo–H 4.53 Å, order 0.00", "Mo–N 3.64 Å, order 0.00"], "other_bonds_between_the_two": ["Mo–Si 2.51 Å, order 0.68", "Mo–H 1.72 Å, order 0.55"], "charge_on_the_first_reactants_atoms_e": 0.24}]}], "rates": {"°C": [100, 200, 300, 400], "log10_rate_constant_cm3_per_molecule_and_s": {"ωB97M-V": [-16.2, -16.1, -16.0, -15.9], "PW6B95-D3(BJ)": [-16.2, -16.1, -16.0, -15.9], "PBE0-D3(BJ)": [-15.0, -15.1, -15.2, -15.2], "r²SCAN-D4": [-14.2, -14.5, -14.7, -14.8], "range": [2.0, 1.6, 1.3, 1.1]}, "ωB97M-V_log10_chance_per_collision": [-6.7, -6.6, -6.6, -6.5], "ωB97M-V_limited_at_300_°C_by": "a saddle", "ωB97M-V_tunnelling_factor_at_the_highest_saddle": [1.0, 1.0, 1.0, 1.0]}, "doubts": ["Some of these results are doubtful; see the notes after them."], "notes_on_the_results": {"doubts": ["The product's values are for its lowest isomer, whose new ligands are 137° apart. The path may end in a higher isomer that has them side by side, and no way between the two was sought."]}, "run_times": ["search over shapes, conformers and spins, with the learned potential OrbMol-v2, 2 runs (10 to 20 atoms): 15 to 135 s each on 4 vCPUs (AMD EPYC, Intel Xeon).", "ωB97X-D3(BJ) relaxations and vibrations, and single points in four functionals, in PySCF (20 atoms): 4,567 s on 8 vCPUs (AMD EPYC).", "ωB97X-D3(BJ) relaxations and vibrations, and single points in four functionals, in PySCF (10 atoms): 154 s on 4 vCPUs (Intel Xeon).", "search over shapes, conformers and spins, with the learned potential OrbMol-v2 (30 atoms): 272 s on 16 vCPUs (AMD EPYC).", "ωB97X-D3(BJ) relaxations and vibrations, and single points in four functionals, in PySCF (30 atoms): 17,441 s on 16 vCPUs (Intel Xeon).", "search for a reaction's path, with the learned potential OrbMol-v2, 3 runs (30 atoms): 1,519 to 1,986 s each on 16 vCPUs (AMD EPYC).", "ωB97X-D3(BJ) saddle search and vibrations, and single points in four functionals, in PySCF (30 atoms): 7,207 s on 16 vCPUs (AMD EPYC).", "ωB97X-D3(BJ) relaxation of a complex, its vibrations, and single points in four functionals, in PySCF (30 atoms): 6,552 s on 16 vCPUs (AMD EPYC)."]}